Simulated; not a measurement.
{"material": "perovskite CaTiO₃ with 7 Hf for Ti in 8 formula units, with its cations in a quasi-random order, stress-free", "wanted": "its energy against competing phases", "series": ["perovskite ATiO₃ with 7 Hf for Ti in 8 formula units, with its cations in a quasi-random order, stress-free: A changes", "perovskite CaTiO₃ with 7 M for Ti in 8 formula units, with its cations in a quasi-random order, stress-free: M changes", "perovskite CaTiO₃ with n times 1 Hf for Ti, with its cations in a quasi-random order, stress-free: the share changes"], "method": "Plane-wave PAW DFT in VASP 6.6.1 (a patched build, r10), at 0 K and without spin, in a neutral periodic cell, Ca₈TiHf₇O₂₄. It has a cutoff of 600 eV, mostly the GW potentials, a correction for Pulay stress, and 8 k-points, moved a quarter of a step off Γ. Its cations' order is the one in that cell whose pair correlations are nearest to a random alloy's. The learned potential PET-MAD searched for distortions from 34 shaken starts, and PBEsol relaxed its lowest minimum. Each functional relaxed the atoms and the lattice itself, and went on downhill wherever a vibration at Γ was unstable, alone or with a strain, whose stiffness was taken from the learned potential. So only distortions with this cell's period were tried. Each other phase has its own search and relaxations, in a cell and on a k-mesh of its own. HSE06's energies are for the r²SCAN+rVV10 structures, as PBEsol's on a fine k-mesh plus the hybrid's change from it on a coarse one.", "definitions": "A formula unit is that of the undoped host, CaTiO₃, with its share of any added or missing atoms. Energies have no zero-point or thermal part, and no surfaces. A cell's framework is the bonds of the cations on Ti's sites, up to 1.3 times each one's mean length. The cell counts as its phase while it keeps most of the ideal framework's bonds, gains few others, and keeps roughly its shape, so it may be tilted, distorted, or rebuilt around a dopant. Coordinations are Hoppe's effective ones. Other compounds of these elements, which weren't tried, may lie lower.", "known_errors": ["These energies have no check against measurements for such oxides.", "In four cases, finer k-meshes moved these energies by up to 1.5 meV per formula unit (6% of that difference), and HSE06's by up to 4 meV (1% of that one).", "A doped cell is one arrangement, and not an average over them. So the arrangement, and the cell's shape, can decide the sign of a change, and of a trend with the share.", "The learned potential slightly favours polar forms. Of the first 135 cells that were searched again from another seed, two ended lower, by 1 and 4 meV per formula unit. "], "a_formula_unit_could_split_into": {"perovskite CaTiO₃": 0.125, "perovskite CaHfO₃": 0.875}, "its energy over the compounds into which it could split, in meV per formula unit": {"r²SCAN+rVV10": 35.2, "PBEsol": 34.5, "LDA": 36.3, "HSE06": 37.3, "methods_agree_on_the_sign": "yes"}, "each_phase_in_r²SCAN+rVV10": {"perovskite": {"space_group": "P-1", "a_b_c_A": [3.96, 3.961, 3.951], "volume_per_formula_unit_A3": 61.95, "mean_bond_A_and_coordination": {"Ca": [2.444, 6.6], "Hf": [2.075, 6.0], "Ti": [1.989, 6.0]}, "framework's_bonds": {"ideal": 48, "lost": 0, "new": 0}, "largest_shift_from_an_ideal_site_A": 0.65, "HSE06_gap_eV": 4.97}, "perovskite CaTiO₃": {"space_group": "Pnma", "a_b_c_A": [3.813, 3.813, 3.802], "volume_per_formula_unit_A3": 55.25, "mean_bond_A_and_coordination": {"Ca": [2.462, 7.7], "Ti": [1.953, 6.0]}, "framework's_bonds": {"ideal": 24, "lost": 0, "new": 0}, "largest_shift_from_an_ideal_site_A": 0.44, "HSE06_gap_eV": 3.97}, "perovskite CaHfO₃": {"space_group": "Pnma", "a_b_c_A": [3.98, 3.98, 3.971], "volume_per_formula_unit_A3": 62.87, "mean_bond_A_and_coordination": {"Ca": [2.443, 6.4], "Hf": [2.079, 6.0]}, "framework's_bonds": {"ideal": 24, "lost": 0, "new": 0}, "largest_shift_from_an_ideal_site_A": 0.62, "HSE06_gap_eV": 6.17}}, "run_times": ["a search with the learned potential PET-MAD, 3 runs (20 to 40 atoms): 56 to 184 s each on 16 vCPUs (AMD EPYC, Intel Xeon).", "PBEsol relaxation in VASP, 2 runs (40 atoms): 226 to 541 s each on 32 vCPUs (AMD EPYC, Intel Xeon).", "PBEsol forces on displaced atoms in VASP, 8 runs (40 atoms): 851 to 2,431 s each on 32 vCPUs (AMD EPYC, Intel Xeon).", "r²SCAN+rVV10 relaxation in VASP (40 atoms): 1,002 s on 32 vCPUs (AMD EPYC).", "PBEsol permittivity and Born charges by perturbation theory in VASP, 2 runs (40 atoms): 1,106 to 1,591 s each on 32 vCPUs (AMD EPYC).", "r²SCAN+rVV10 forces on displaced atoms in VASP, 8 runs (40 atoms): 699 to 1,316 s each on 32 vCPUs (AMD EPYC, Intel Xeon).", "r²SCAN+rVV10 relaxation under constant forces in VASP (40 atoms): 883 s on 32 vCPUs (Intel Xeon).", "r²SCAN+rVV10 levels on a fine mesh in VASP (40 atoms): 580 s on 32 vCPUs (Intel Xeon).", "PBEsol relaxation under constant forces in VASP (40 atoms): 511 s on 32 vCPUs (AMD EPYC).", "PBEsol levels on a fine mesh in VASP, 2 runs (40 atoms): 468 to 723 s each on 32 vCPUs (AMD EPYC).", "LDA relaxation in VASP (40 atoms): 258 s on 32 vCPUs (Intel Xeon).", "LDA forces on displaced atoms in VASP, 7 runs (40 atoms): 175 to 1,153 s each on 32 vCPUs (AMD EPYC, Intel Xeon).", "LDA permittivity and Born charges by perturbation theory in VASP (40 atoms): 1,155 s on 32 vCPUs (AMD EPYC).", "LDA relaxation under constant forces in VASP (40 atoms): 265 s on 32 vCPUs (AMD EPYC).", "LDA levels on a fine mesh in VASP (40 atoms): 408 s on 32 vCPUs (AMD EPYC).", "HSE06 single point in VASP, 3 runs (20 to 40 atoms): 391 to 1,076 s each on 32 vCPUs (AMD EPYC, Intel Xeon).", "dielectric-dependent hybrid single point in VASP (40 atoms): 1,804 s on 32 vCPUs (AMD EPYC).", "PBEsol relaxation in VASP, 4 runs (20 atoms): 103 to 194 s each on 16 vCPUs (AMD EPYC, Intel Xeon).", "PBEsol forces on displaced atoms in VASP, 4 runs (20 atoms): 459 to 638 s each on 16 vCPUs (AMD EPYC, Intel Xeon).", "r²SCAN+rVV10 relaxation in VASP, 2 runs (20 atoms): 630 to 703 s each on 16 vCPUs (AMD EPYC).", "PBEsol permittivity and Born charges by perturbation theory in VASP, 2 runs (20 atoms): 519 to 872 s each on 16 vCPUs (AMD EPYC).", "r²SCAN+rVV10 forces on displaced atoms in VASP, 5 runs (20 atoms): 498 to 1,066 s each on 16 vCPUs (AMD EPYC, Intel Xeon).", "LDA relaxation in VASP, 2 runs (20 atoms): 141 to 231 s each on 16 vCPUs (AMD EPYC).", "LDA forces on displaced atoms in VASP, 4 runs (20 atoms): 151 to 623 s each on 16 vCPUs (AMD EPYC).", "PBEsol levels on a fine mesh in VASP, 2 runs (20 atoms): 107 to 204 s each on 16 vCPUs (AMD EPYC, Intel Xeon)."]}